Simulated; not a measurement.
{"property": "nucleation of a metal on a surface: a small cluster", "metal": "Ru", "atoms": 3, "substrate": "Si(100)-(2×1), with one Cl on each dimer atom", "series": ["Ru clusters on Si(100)-(2×1), with one Cl on each dimer atom, by the number of atoms", "Clusters of 3 atoms on Si(100)-(2×1), with one Cl on each dimer atom, by the metal", "Clusters of 3 Ru atoms, by the substrate"], "slab": "The slab was cut from the bulk crystal, with 7 atomic layers and an H-capped back. The lowest 2 layers and their H are held. Its cell has 80 atoms.", "method": "Plane-wave PAW DFT, with a dipole correction, a 2×2 k-mesh shifted off Γ and 0.03 eV of Gaussian smearing, from which the energies are extrapolated to none. r²SCAN+rVV10 (cutoff 510 eV) chose the structures. PBEsol (510 eV) and rev-vdW-DF2 (510 eV) relaxed those again wherever they give a value, with no wider search. All are on r²SCAN+rVV10's lattice. In the DFT code each final energy had a search for lower electronic states with collinear spins, which doesn't try every magnetic order. There is no spin–orbit, zero-point or thermal term, and no vibrations were calculated. The free atom is in each method's lowest state, which needn't be the real atom's.", "search": "The learned potentials PET-MAD-S v1.6.0 and PET-OMat-S v1.0.0 (with D3) and a third one relaxed 594 random, grown and altered starts, some of them as deep as the lone adatom, and any that split or came within 4.3 Å of its periodic image was dropped. r²SCAN+rVV10 at 450 eV on a 1×1 k-mesh shifted off Γ began to relax 21 of their low structures, and went on with 7, of which 2 had the full settings. A potential also chose some of the relaxations' steps, but every structure here ends on DFT's own forces (at most 0.06 eV/Å, or 0.08 in the other relaxed methods). The lone adatom was relaxed from a structure that another search had found.", "definitions": "On the learned potentials most of this metal's clusters break bonds of this surface, so flat and heaped ones aren't compared. The energies are of the lowest structure that was met by relaxing clusters onto the surface, and include any reaction, so the binding against free atoms is only a lower bound. A positive binding is a gain.", "known_errors": "This method missed our own marks against measurements. In r²SCAN+rVV10, dimers' binding on metals had a median error of 47% (0.09 eV; always guessing the measured median gives 34%), too strong in 6 of 14, with the right sign in 10 of 11 changes over 0.1 eV. Lone atoms' binding, nearly all on metals, had a median error of 26% (0.53 eV; always guessing the measured median gives 15%), too strong in 21 of 26, with the right sign in 48 of 62 changes over 0.1 eV. Whether the flat cluster of six is the lower gave the observed wetting in 50 of 59 pairs, and wrongly said 'wets' in 9 and 'does not wet' in 0, while guessing that metals alone are wetted gets 50. No nitride, silica or passivated face was among these. A search of twice the effort from another seed, on 5 random pairs of this sort, ended over 0.1 eV lower for 3 of 10 structures and as much higher for 1 (by at most 0.6 eV, or 4% of that one's binding against free atoms).", "doubts": ["Some of these results are doubtful; see the notes after them."], "energies_eV": {"binding per atom, against lone adatoms": {"r²SCAN+rVV10": 0.56, "PBEsol": 0.62, "rev-vdW-DF2": 0.73}, "energy per atom over the bulk metal": {"r²SCAN+rVV10": 1.04, "PBEsol": 0.79, "rev-vdW-DF2": 1.09}, "binding per atom, against free atoms": {"r²SCAN+rVV10": 5.63, "PBEsol": 6.97, "rev-vdW-DF2": 6.07}}, "agreement_on_the_sign": {"binding per atom, against lone adatoms": "all 3 methods agree"}, "structures_in_r²SCAN+rVV10": {"surface_cell_ang": [[10.87, 0.0], [0.0, 10.87]], "lowest": {"shape": "planar", "distances_between_neighbours_ang": [2.77, 2.96], "each_atom's_nearest_in_the_slab_ang": ["Si 2.29, Si 2.38, Si 2.38, Si 2.39, Si 2.50, Si 2.51", "Si 2.28, Si 2.41, Si 2.41, Si 2.42, Si 2.45, Si 2.62", "Si 2.27, Si 2.31, Si 2.47, Cl 2.50, Si 2.50, Si 2.51"], "heights_over_the_clean_slab's_highest_atom_but_H_ang": [-3.27, -3.3, -1.92], "slab_bonds_parted": {"Si–Si": 3}, "largest_move_of_a_slab_atom_but_H_ang": 1.93, "atoms'_Hirshfeld_moments_muB": [0.0, 0.0, 0.0], "moment_of_the_cell_muB": 0.0, "highest_filled_and_lowest_empty_level_on_the_mesh_from_the_vacuum_eV": [-5.59, -5.04], "binding_within_the_cluster_lifted_off_and_frozen_eV": 3.33, "binding_of_that_frozen_cluster_to_the_slab_eV": 13.56, "distance_to_its_periodic_image_ang": 7.6, "atoms_from_its_middle_ang": ["Ru 1.39 -0.01 -0.44", "Ru -1.02 1.70 -0.47", "Ru -0.37 -1.68 0.91"], "nearest_slab_atoms_ang": ["Si 1.30 -2.39 -0.46", "Si -1.98 -0.06 0.62", "Si 0.17 0.68 1.37", "Si -0.67 -0.73 -1.39", "Si 3.75 0.38 -0.40", "Si -3.11 1.76 -1.67", "Si 0.86 3.20 -0.33", "Si -2.33 3.50 0.56", "Cl -0.89 -3.39 2.66", "Si -0.11 -4.17 0.79", "Si 2.86 -1.43 1.01", "Si 2.33 1.97 -1.66", "Si 1.08 0.43 -2.97", "Si -1.73 3.07 -3.08", "Si -0.35 4.51 -1.85"]}}, "lone_adatom": {"binding_against_the_free_atom_eV": {"r²SCAN+rVV10": 5.07, "PBEsol": 6.36, "rev-vdW-DF2": 5.34}, "in_r²SCAN+rVV10": {"each_atom's_nearest_in_the_slab_ang": ["Si 2.31, Si 2.31, Si 2.37, Si 2.37, Si 2.64"], "heights_over_the_clean_slab's_highest_atom_but_H_ang": [-3.32], "slab_bonds_parted": {"Si–Si": 1}, "largest_move_of_a_slab_atom_but_H_ang": 0.51, "bader_charge_e": -0.96, "atoms'_Hirshfeld_moments_muB": [0.7], "moment_of_the_cell_muB": 2.0, "highest_filled_and_lowest_empty_level_on_the_mesh_from_the_vacuum_eV": [-5.35, -5.02]}}, "free_atom's_unpaired_electrons": {"r²SCAN+rVV10": 4.0, "PBEsol": 4.0, "rev-vdW-DF2": 4.0, "HSE06+D3(BJ)": 4.0}, "bulk_metal_cohesive_energy_eV": {"r²SCAN+rVV10": 6.67, "PBEsol": 7.77, "rev-vdW-DF2": 7.16}, "clean_slab_in_r²SCAN+rVV10": {"band_edges_from_the_vacuum_on_a_2x2_mesh_through_Gamma_eV": [-6.15, -4.9]}, "other_runs": "Those of the lone adatom, the clean slab and the other references are in this pair's record of two atoms, and each smaller cluster's in its own.", "notes_on_the_results": {"doubts": ["The lone adatom lies 3.3 Å below the slab's highest atom but H, and so in the surface or a hollow of it.", "An atom of the lowest cluster of 2 lies 3.3 Å below the slab's highest atom but H, and so in the surface or a hollow of it.", "Under the lowest cluster, a slab atom over 4.5 Å away moved by 0.6 Å, so its energy may include a change of the surface itself.", "An atom of the lowest cluster lies 3.3 Å below the slab's highest atom but H, and so in the surface or a hollow of it.", "On the learned potentials, bonds of the slab parted under 91% of the clusters of four that were let down on it. Such structures are many, so a lower one may well have been missed, for the lone adatom too."]}, "run_times": ["relaxations with a learned potential, and not DFT, 2 runs (83 atoms): 14 to 15 s each on one shared H100.", "search for a cluster's structures on the learned potential PET-MAD-S v1.6.0 (83 atoms): 1,361 s on 8 vCPUs (Intel Xeon).", "search for a cluster's structures on the learned potential PET-OMat-S v1.0.0 (83 atoms): 1,049 s on 8 vCPUs (Intel Xeon).", "r²SCAN+rVV10 points of a first look at a cluster, in the DFT code, 6 runs (83 atoms): 171 to 486 s each on 8 vCPUs (AMD EPYC 9755, Intel Xeon).", "r²SCAN+rVV10 points of a first look at a cluster (first steps chosen on PET-MAD-S v1.6.0, corrected to them), in the DFT code, 3 runs (83 atoms): 176 to 545 s each on 8 vCPUs (AMD EPYC, AMD EPYC 9755).", "r²SCAN+rVV10 points of a first look at a cluster (first steps chosen on PET-OMat-S v1.0.0, corrected to them), in the DFT code, 4 runs (83 atoms): 170 to 474 s each on 8 vCPUs (AMD EPYC, AMD EPYC 9755, Intel Xeon).", "r²SCAN+rVV10 points that relax a cluster (first steps chosen on PET-OMat-S v1.0.0, corrected to them), in the DFT code, 2 runs (83 atoms): 50 to 96 s each on 8 vCPUs (AMD EPYC 9755, Intel Xeon).", "r²SCAN+rVV10 points that relax a cluster, in the DFT code, 2 runs (83 atoms): 26 to 47 s each on 8 vCPUs (AMD EPYC 9755).", "r²SCAN+rVV10 points that relax a cluster, with the search for lower states (first steps chosen on PET-OMat-S v1.0.0, corrected to them), in the DFT code, 2 runs (83 atoms): 231 to 604 s each on 16 vCPUs (AMD EPYC, Intel Xeon).", "search for a cluster's structures at the lone adatom's depth, on the learned potential PET-MAD-S v1.6.0, 3 runs (83 atoms): 77 to 141 s each on 16 vCPUs (AMD EPYC, Intel Xeon).", "search for a cluster's structures at the lone adatom's depth, on the learned potential PET-OMat-S v1.0.0, 3 runs (83 atoms): 72 to 102 s each on 16 vCPUs (AMD EPYC, Intel Xeon).", "r²SCAN+rVV10 points that relax a cluster (first steps chosen on PET-MAD-S v1.6.0, corrected to them), in the DFT code (83 atoms): 163 s on 8 vCPUs (Intel Xeon).", "r²SCAN+rVV10 points of a first look at a cluster (first steps chosen on PET-MAD-S v1.6.0, corrected to them), in the DFT code, 4 runs (83 atoms): 22 to 35 s each on one H100.", "r²SCAN+rVV10 points of a first look at a cluster (first steps chosen on PET-OMat-S v1.0.0, corrected to them), in the DFT code, 3 runs (83 atoms): 20 to 30 s each on one H100.", "r²SCAN+rVV10 points that relax a cluster (first steps chosen on PET-MAD-S v1.6.0, corrected to them), in the DFT code (83 atoms): 32 s on one H100.", "PBEsol points that relax a cluster, with the search for lower states (first steps chosen on PET-OMat-S v1.0.0, corrected to them), in the DFT code (83 atoms): 132 s on 16 vCPUs (Intel Xeon).", "rev-vdW-DF2 points that relax a cluster, with the search for lower states (first steps chosen on PET-OMat-S v1.0.0, corrected to them), in the DFT code (83 atoms): 221 s on 16 vCPUs (AMD EPYC).", "r²SCAN+rVV10 single points of a cluster lifted off its slab, with the search for lower states, in the DFT code (3 atoms): 317 s on 8 vCPUs (AMD EPYC).", "r²SCAN+rVV10 points that relax a cluster, with the search for lower states, in the DFT code (83 atoms): 39 s on one H100."]}